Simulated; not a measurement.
{"series": "Zn at the grain boundaries of Cu (fcc)", "what_changes": "the boundary", "about": "These values are gathered from the members' own records, and the series may have further members that aren't given here. A pair of members is compared in the methods that have both. The methods disagree on it if two put it in opposite orders, each by more than any stated margin, and it's otherwise too close to tell if one is within that margin. Signs are counted likewise. A percentage is null where the mean size is within the margin. Agreement between methods doesn't show that they're right.", "quantities": [{"quantity": "segregation energy, in eV: the guest's lowest form at the boundary less its lowest in the bulk, so negative where it's bound", "methods_and_checks": ["r²SCAN relaxations, from a learned potential's search, with the other methods as single points on those structures, scaled to their own lattices. They're at 0 K, with one guest in a small periodic cell. In our tests on 14 cases in metals, twice the area moved the lowest segregation energy by 0.04 eV on average (6% of the mean size, and at most 0.20 eV), and the change in the work of separation by 0.05 eV on average (5% of the mean size, and at most 0.39 eV). Harder searches on other potentials found a form over 0.05 eV lower, in the bulk or at the boundary, in none of 40 random cases, and on the faces in 1 of 40. This sort missed its lab check, of segregation energies in metals. Differences between guests' enthalpies in one metal were off by 0.43 eV, or 139% of their measured size. The median of three of our higher-energy boundaries stood for a polycrystal. Ours is the lowest site's energy at 0 K, while a measurement is made hot, and averages over many sites."], "members": [{"member": "Σ3 (111)[1-10] symmetric tilt boundary", "r²SCAN": 0.0, "PBEsol": -0.01, "RPBE": 0.0}, {"member": "Σ11 (113)[1-10] symmetric tilt boundary", "r²SCAN": -0.08, "PBEsol": -0.09, "RPBE": -0.07}, {"member": "Σ7 (111) twist boundary", "r²SCAN": -0.06, "PBEsol": -0.07, "RPBE": -0.05}, {"member": "Σ3 (112)[1-10] symmetric tilt boundary", "r²SCAN": -0.07, "PBEsol": -0.07, "RPBE": -0.06}, {"member": "Σ9 (114)[1-10] symmetric tilt boundary", "r²SCAN": -0.08, "PBEsol": -0.09, "RPBE": -0.08}, {"member": "Σ9 (111)/(-1-15)[1-10] asymmetric tilt boundary", "r²SCAN": -0.12, "PBEsol": -0.13, "RPBE": -0.11}, {"member": "Σ27 (115)[1-10] symmetric tilt boundary", "r²SCAN": -0.1, "PBEsol": -0.11, "RPBE": -0.09}, {"member": "Σ11 (332)[1-10] symmetric tilt boundary", "r²SCAN": -0.13, "PBEsol": -0.14, "RPBE": -0.12}, {"member": "Σ5 (001) twist boundary", "r²SCAN": -0.12, "PBEsol": -0.13, "RPBE": -0.11}, {"member": "Σ13 (320)[001] symmetric tilt boundary", "r²SCAN": -0.18, "PBEsol": -0.19, "RPBE": -0.16}, {"member": "Σ9 (221)[1-10] symmetric tilt boundary", "r²SCAN": -0.05, "PBEsol": -0.06, "RPBE": -0.05}, {"member": "Σ19 (331)[1-10] symmetric tilt boundary", "r²SCAN": -0.08, "PBEsol": -0.08, "RPBE": -0.06}, {"member": "Σ13 (431)[-111] symmetric tilt boundary", "r²SCAN": -0.19, "PBEsol": -0.2, "RPBE": -0.18}, {"member": "Σ13 (510)[001] symmetric tilt boundary", "r²SCAN": -0.21, "PBEsol": -0.23, "RPBE": -0.2}, {"member": "Σ7 (321)[-111] symmetric tilt boundary", "r²SCAN": -0.13, "PBEsol": -0.15, "RPBE": -0.13}, {"member": "Σ5 (310)[001] symmetric tilt boundary", "r²SCAN": -0.18, "PBEsol": -0.19, "RPBE": -0.17}, {"member": "Σ17 (410)[001] symmetric tilt boundary", "r²SCAN": -0.19, "PBEsol": -0.21, "RPBE": -0.18}, {"member": "Σ5 (210)[001] symmetric tilt boundary", "r²SCAN": -0.16, "PBEsol": -0.17, "RPBE": -0.15}], "agreement": {"margin": 0.05, "all methods": {"on_each_member's_sign": {"agree": 15, "disagree": 0, "too_close_to_tell": 3}, "on_each_pair's_order": {"agree": 79, "disagree": 0, "too_close_to_tell": 74}}, "PBEsol against r²SCAN": {"on_each_member's_sign": {"agree": 16, "disagree": 0, "too_close_to_tell": 2}, "on_each_pair's_order": {"agree": 83, "disagree": 0, "too_close_to_tell": 70}, "mean_difference": -0.0106, "mean_absolute_difference_as_percent_of_the_mean_size": 8.9, "mean_absolute_difference_in_changes_between_members_as_percent_of_their_mean_size": 7.4}, "RPBE against r²SCAN": {"on_each_member's_sign": {"agree": 15, "disagree": 0, "too_close_to_tell": 3}, "on_each_pair's_order": {"agree": 79, "disagree": 0, "too_close_to_tell": 74}, "mean_difference": 0.00889, "mean_absolute_difference_as_percent_of_the_mean_size": 7.5, "mean_absolute_difference_in_changes_between_members_as_percent_of_their_mean_size": 8.5}}}, {"quantity": "change in the ideal work of separation, in eV for each guest, when the boundary is parted into two free faces, with the guest in its lowest form on or just under either face", "methods_and_checks": ["r²SCAN relaxations, from a learned potential's search, with the other methods as single points on those structures, scaled to their own lattices. They're at 0 K, with one guest in a small periodic cell. In our tests on 14 cases in metals, twice the area moved the lowest segregation energy by 0.04 eV on average (6% of the mean size, and at most 0.20 eV), and the change in the work of separation by 0.05 eV on average (5% of the mean size, and at most 0.39 eV). Harder searches on other potentials found a form over 0.05 eV lower, in the bulk or at the boundary, in none of 40 random cases, and on the faces in 1 of 40. This sort passed its lab check, of the sign of a guest's effect on cohesion in metals. Most of those measurements are loose, and the size of the change is unchecked."], "members": [{"member": "Σ3 (111)[1-10] symmetric tilt boundary", "r²SCAN": -0.25, "PBEsol": -0.25, "RPBE": -0.21}, {"member": "Σ11 (113)[1-10] symmetric tilt boundary", "r²SCAN": -0.24, "PBEsol": -0.25, "RPBE": -0.2}, {"member": "Σ7 (111) twist boundary", "r²SCAN": -0.2, "PBEsol": -0.19, "RPBE": -0.16}, {"member": "Σ3 (112)[1-10] symmetric tilt boundary", "r²SCAN": -0.23, "PBEsol": -0.24, "RPBE": -0.19}, {"member": "Σ9 (114)[1-10] symmetric tilt boundary", "r²SCAN": -0.22, "PBEsol": -0.22, "RPBE": -0.17}, {"member": "Σ9 (111)/(-1-15)[1-10] asymmetric tilt boundary", "r²SCAN": -0.17, "PBEsol": -0.18, "RPBE": -0.14}, {"member": "Σ27 (115)[1-10] symmetric tilt boundary", "r²SCAN": -0.23, "PBEsol": -0.24, "RPBE": -0.19}, {"member": "Σ11 (332)[1-10] symmetric tilt boundary", "r²SCAN": -0.15, "PBEsol": -0.15, "RPBE": -0.11}, {"member": "Σ5 (001) twist boundary", "r²SCAN": -0.16, "PBEsol": -0.16, "RPBE": -0.11}, {"member": "Σ13 (320)[001] symmetric tilt boundary", "r²SCAN": -0.14, "PBEsol": -0.16, "RPBE": -0.1}, {"member": "Σ9 (221)[1-10] symmetric tilt boundary", "r²SCAN": -0.23, "PBEsol": -0.24, "RPBE": -0.19}, {"member": "Σ19 (331)[1-10] symmetric tilt boundary", "r²SCAN": -0.23, "PBEsol": -0.24, "RPBE": -0.18}, {"member": "Σ13 (431)[-111] symmetric tilt boundary", "r²SCAN": -0.18, "PBEsol": -0.19, "RPBE": -0.13}, {"member": "Σ13 (510)[001] symmetric tilt boundary", "r²SCAN": -0.12, "PBEsol": -0.13, "RPBE": -0.08}, {"member": "Σ7 (321)[-111] symmetric tilt boundary", "r²SCAN": -0.19, "PBEsol": -0.2, "RPBE": -0.15}, {"member": "Σ5 (310)[001] symmetric tilt boundary", "r²SCAN": -0.16, "PBEsol": -0.17, "RPBE": -0.12}, {"member": "Σ17 (410)[001] symmetric tilt boundary", "r²SCAN": -0.14, "PBEsol": -0.15, "RPBE": -0.1}, {"member": "Σ5 (210)[001] symmetric tilt boundary", "r²SCAN": -0.18, "PBEsol": -0.2, "RPBE": -0.14}], "agreement": {"margin": 0.05, "all methods": {"on_each_member's_sign": {"agree": 18, "disagree": 0}, "on_each_pair's_order": {"agree": 48, "disagree": 0, "too_close_to_tell": 105}}, "PBEsol against r²SCAN": {"on_each_member's_sign": {"agree": 18, "disagree": 0}, "on_each_pair's_order": {"agree": 53, "disagree": 0, "too_close_to_tell": 100}, "mean_difference": -0.00778, "mean_absolute_difference_as_percent_of_the_mean_size": 4.7, "mean_absolute_difference_in_changes_between_members_as_percent_of_their_mean_size": null}, "RPBE against r²SCAN": {"on_each_member's_sign": {"agree": 18, "disagree": 0}, "on_each_pair's_order": {"agree": 53, "disagree": 0, "too_close_to_tell": 100}, "mean_difference": 0.0417, "mean_absolute_difference_as_percent_of_the_mean_size": 21.9, "mean_absolute_difference_in_changes_between_members_as_percent_of_their_mean_size": null}}}]}